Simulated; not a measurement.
{"series": "Thermal ALD on C54-TiSi₂(131) with Si2H6", "what_changes": "the metal's precursor", "about": "These values are gathered from the members' own records, and the series may have further members that aren't given here. A pair of members is compared in the methods that have both. The methods disagree on it if two put it in opposite orders, each by more than any stated margin, and it's otherwise too close to tell if one is within that margin. Signs are counted likewise. A percentage is null where the mean size is within the margin. Agreement between methods doesn't show that they're right.", "quantities": [{"quantity": "the lowest temperature at which the film grows, limited or not, in K", "methods_and_checks": ["Our own mean-field simulations of thermal ALD on one face of the film, every 25 °C from 50 to 650 °C, with rate constants from plane-wave DFT: rev-vdW-DF2's structures and vibrations, and each functional's single points. The model has only the film's own surface and buries free carbon only where a quantity says so, so it can miss the decomposition that ends a real window. It assumes that by-products never return, so that an uphill cycle can run, that a dose of Si or B limits itself, and that just one layer of a compound film can react in a cycle, and mixes freely. It also assumes that H and a co-reactant's own species don't crowd the precursor's, though in DFT's layers they do. Many windows rest on that, so a note gives rev-vdW-DF2's value with shared crowding where it differs. Each cycle has its own list of steps, whose choice can change a carbon-bearing precursor's growth hundreds of times, and decide whether there is any. A full layer can jam, since a step's products need their whole size in it, which can give a false lack of growth. Growth can be very sensitive to those sizes: making one residue 7% smaller cut one cycle's a hundredfold, and giving fragments that differ only in H their own sizes, in place of one, moved some onsets by over 200 K, in several functionals alike. Growth counts as the film's where it's near its composition, the precursor doesn't go on depositing with its residues, and no one foreign solid stays favoured, with over one atom a nm² of its foreign elements on the face, through all the doses (in unlimited growth, the precursor's) of the last cycle, or of most of the last ones where they swing. One usually is after some dose, so a real film may be impure. Growth doesn't count as self-limited where a longer dose of the precursor, or of a co-reactant with Al or Zn, was found to raise the deposit steeply, to several layers. All four functionals put every checked deposition from a halide, a carbonyl or RuO4 too far uphill, by about half of its enthalpy's mean size, so a lack of growth, or etching, may be false even where they agree. This model missed our pass mark against published processes (70% of each outcome right, and temperatures within 50 K, better than guessing their median and 75% in order). So did an earlier version, whose cases guided its changes. It ran at its own doses, on flat faces, and is fitted to no case, but wasn't built blind to any. Growth counted, self-limited or not, at any temperature that the paper tried, unless one foreign solid stayed favoured. The figures are rev-vdW-DF2's. Its new cases are too few for a pass. Of 6 processes that grew the metal, it grew it in 3, but all of those are just old cases with one more dose. In 6 that grew an oxide or a nitride, it grew no metal, but nothing else either. For 7 precursors, its temperatures of decomposition were a mean 219 K from the published ones (42% of the absolute temperature; +162 K with its sign), or 120 K (23%; +40 K) if their carbon can become graphite, against 85 K for guessing their median. Many of the published ones are only upper bounds, and one is disputed. On the old cases, which are no test of the changes, it grew the metal in 19 of the 24 that did (RPBE in 4, and rev-vdW-DF2 in 2 if every adsorbate crowds every other), and wrongly in 3 of the 11 that didn't. It was off by 78 K (16%; +58 K) in 18 lowest reported temperatures of growth, against 47 K for guessing, and by 267 K (50%; +255 K) in 8 of decomposition, or 126 K (24%; +37 K) with graphite, against 86 K. Temperatures outside 50 to 650 °C count as those ends, and without graphite 9 of the 15 precursors didn't decompose below 650 °C. Most of the processes that grew the metal burn the ligands of Ru, Rh or Ir, and none confirms the model's growth from a chloride, or of a silicide or an aluminide. The model also missed our pass mark on published processes for Co, Cu, Ni, Pt, W and four nitrides, with no silicide or aluminide among them. They were listed beforehand, but the model was then changed after runs on closely related cycles, and a few weren't calculated. In rev-vdW-DF2 it grew the metal in 13 of 15 that did (7 if every adsorbate crowds every other, and 4 in RPBE), though two of those were only a Cu precursor's own decomposition. The count stayed at 13 until more of nitrogen's steps were added, which made it 14, but that came after these results had been seen, so the gain is no test. It grew the metal in just 2 of 12 more that had been set aside as poorer tests. It grew a conducting nitride in 2 of 10 that did, and only from 450 °C. Of 28 that gave an oxide, another nitride or nothing, it wrongly grew the conductor in 11 (4 with that crowding), and nothing in 14. With O₂ or O₃ as the only co-reactant, all 12 processes of Co, Cu, Ni and W really gave oxides, but it gave the metal in 7. It was off by a mean 122 K (23% of the absolute temperature; +89 K with its sign) in 11 lowest reported temperatures of growth, most of all on the nitrides, against 79 K for guessing their median. In 11 temperatures of decomposition, many only bounds and none on Cu or Ni, it was off by 264 K (51%; +264 K), or 135 K (26%; +84 K) with graphite, against 66 K. Those figures count as 650 °C the 2 that didn't grow below that, and the 7 that didn't decompose (1 with graphite)."], "members": [{"member": "Ti(C6H6)2", "note": "None up to 923 K in rev-vdW-DF2, r²SCAN+rVV10, optB88-vdW and RPBE. The precursor's carbon has no sink in the model's main runs, so any that stays shuts the face, and limits the growth by assumption. A lack of deposition by the precursor alone, or a window's upper end, is therefore no sign that it's stable. In the other limit, if its carbon can also become graphite with no barrier, which may be too easy, the precursor alone first goes on depositing at 325 °C in rev-vdW-DF2. Near or below the simulated amounts of Si*, DFT's layers rebuild the face or react, so their saturation is unsure, and a real face may go on reacting."}, {"member": "Ti(CH3)2Cp2", "note": "None up to 923 K in rev-vdW-DF2, r²SCAN+rVV10, optB88-vdW and RPBE. The precursor's carbon has no sink in the model's main runs, so any that stays shuts the face, and limits the growth by assumption. A lack of deposition by the precursor alone, or a window's upper end, is therefore no sign that it's stable. In the other limit, if its carbon can also become graphite with no barrier, which may be too easy, the precursor alone first goes on depositing at 375 °C in rev-vdW-DF2. Near or below the simulated amounts of Si*, DFT's layers rebuild the face or react, so their saturation is unsure, and a real face may go on reacting."}, {"member": "Ti(CH3)Cl3", "note": "None up to 923 K in rev-vdW-DF2, r²SCAN+rVV10, optB88-vdW and RPBE. The cycles already deposit from 573 K in RPBE (solid SiC), and only the favouring of that solid keeps this from counting. How much of it would form wasn't calculated. Any metal from the precursor by itself grows at this compound face's rates, though it would soon cover the face, so such growth may be false. The precursor's carbon has no sink in the model's main runs, so any that stays shuts the face, and limits the growth by assumption. A lack of deposition by the precursor alone, or a window's upper end, is therefore no sign that it's stable. In the other limit, if its carbon can also become graphite with no barrier, which may be too easy, the precursor alone first goes on depositing at 275 °C in rev-vdW-DF2. TiCl3 leaves as fast as its vapour pressure in the model allows at 175 °C in rev-vdW-DF2; 200 to 225 °C in r²SCAN+rVV10; 225 to 250 °C in optB88-vdW. That rate is an upper bound, and the pressure can be several powers of ten off, so any etching, onset or end of growth there is unsure. Near or below the simulated amounts of Si*, DFT's layers rebuild the face or react, so their saturation is unsure, and a real face may go on reacting."}, {"member": "Ti(CH3CH(CH3)O)4", "note": "None up to 923 K in rev-vdW-DF2, r²SCAN+rVV10, optB88-vdW and RPBE. The cycles already deposit from 498 K in RPBE (solid SiC), and only the favouring of that solid keeps this from counting. How much of it would form wasn't calculated. Any metal from the precursor by itself grows at this compound face's rates, though it would soon cover the face, so such growth may be false. The precursor's carbon has no sink in the model's main runs, so any that stays shuts the face, and limits the growth by assumption. A lack of deposition by the precursor alone, or a window's upper end, is therefore no sign that it's stable. In the other limit, if its carbon can also become graphite with no barrier, which may be too easy, the precursor alone first goes on depositing at 300 °C in rev-vdW-DF2. Near or below the simulated amounts of Si*, DFT's layers rebuild the face or react, so their saturation is unsure, and a real face may go on reacting."}, {"member": "Ti(N(CH3)2)2Cl2", "note": "None up to 923 K in rev-vdW-DF2, r²SCAN+rVV10, optB88-vdW and RPBE. The cycles already deposit from 648 K in rev-vdW-DF2 (solid SiC) and 748 K in optB88-vdW (solid C), and only the favouring of that solid keeps this from counting. How much of it would form wasn't calculated. Any metal from the precursor by itself grows at this compound face's rates, though it would soon cover the face, so such growth may be false. The precursor's carbon has no sink in the model's main runs, so any that stays shuts the face, and limits the growth by assumption. A lack of deposition by the precursor alone, or a window's upper end, is therefore no sign that it's stable. In the other limit, if its carbon can also become graphite with no barrier, which may be too easy, the precursor alone first goes on depositing at 500 °C in rev-vdW-DF2. Near or below the simulated amounts of Si*, DFT's layers rebuild the face or react, so their saturation is unsure, and a real face may go on reacting."}, {"member": "Ti(N(CH3)2)3Cp", "note": "None up to 923 K in rev-vdW-DF2, r²SCAN+rVV10, optB88-vdW and RPBE. As the precursor lands, a ligand already lets go of much of its hold on the metal, so its binding includes that, and its first barriers aren't those of the whole molecule. Whether a search finds such a form is partly chance, and can make similar precursors' binding differ by over 2 eV. The precursor's carbon has no sink in the model's main runs, so any that stays shuts the face, and limits the growth by assumption. A lack of deposition by the precursor alone, or a window's upper end, is therefore no sign that it's stable. In the other limit, if its carbon can also become graphite with no barrier, which may be too easy, the precursor alone first goes on depositing at 400 °C in rev-vdW-DF2. Near or below the simulated amounts of Si*, DFT's layers rebuild the face or react, so their saturation is unsure, and a real face may go on reacting."}, {"member": "Ti(N(CH3)2)4", "note": "None up to 923 K in rev-vdW-DF2, r²SCAN+rVV10, optB88-vdW and RPBE. The precursor's carbon has no sink in the model's main runs, so any that stays shuts the face, and limits the growth by assumption. A lack of deposition by the precursor alone, or a window's upper end, is therefore no sign that it's stable. In the other limit, if its carbon can also become graphite with no barrier, which may be too easy, the precursor alone first goes on depositing at 375 °C in rev-vdW-DF2. Near or below the simulated amounts of Si*, DFT's layers rebuild the face or react, so their saturation is unsure, and a real face may go on reacting."}, {"member": "TiBr4", "note": "None up to 923 K in r²SCAN+rVV10. With shared crowding, 723 K. Up to 400 °C the film is etched as TiBr3 in only some functionals (400 °C in RPBE), so that may be their error. Near or below the simulated amounts of Si*, DFT's layers rebuild the face or react, so their saturation is unsure, and a real face may go on reacting.", "rev-vdW-DF2": 673.0, "optB88-vdW": 698.0, "RPBE": 573.0}, {"member": "TiCl4", "note": "None up to 923 K in r²SCAN+rVV10 and optB88-vdW. With shared crowding, 673 K. Whether the film grows up to 400 °C in rev-vdW-DF2 is reversed if a metal atom can join or leave the film with one halogen, as at a kink. Near or below the simulated amounts of Si*, DFT's layers rebuild the face or react, so their saturation is unsure, and a real face may go on reacting.", "rev-vdW-DF2": 698.0, "RPBE": 623.0}, {"member": "TiCpCl3", "note": "None up to 923 K in rev-vdW-DF2, r²SCAN+rVV10, optB88-vdW and RPBE. The precursor's carbon has no sink in the model's main runs, so any that stays shuts the face, and limits the growth by assumption. A lack of deposition by the precursor alone, or a window's upper end, is therefore no sign that it's stable. In the other limit, if its carbon can also become graphite with no barrier, which may be too easy, the precursor alone first goes on depositing at 425 °C in rev-vdW-DF2. Near or below the simulated amounts of Si*, DFT's layers rebuild the face or react, so their saturation is unsure, and a real face may go on reacting."}, {"member": "TiF4", "note": "TiF3 leaves as fast as its vapour pressure in the model allows at 275 to 325 °C in rev-vdW-DF2; 375 to 475 °C in r²SCAN+rVV10; 325 to 400 °C in optB88-vdW. That rate is an upper bound, and the pressure can be several powers of ten off, so any etching, onset or end of growth there is unsure. Whether the film grows up to 400 °C in rev-vdW-DF2 is reversed if a metal atom can join or leave the film with one halogen, as at a kink. Near or below the simulated amounts of Si*, DFT's layers rebuild the face or react, so their saturation is unsure, and a real face may go on reacting.", "rev-vdW-DF2": 698.0, "r²SCAN+rVV10": 748.0, "optB88-vdW": 698.0, "RPBE": 648.0}, {"member": "TiI4", "note": "With shared crowding, none. Up to 400 °C the film is etched as TiI3 (which is assumed to be as volatile as TiBr3) in only some functionals (375 to 400 °C in RPBE), so that may be their error. At 300 to 325 °C in rev-vdW-DF2 the face grows under a layer of TiI3*, whose volatility is assumed and whose size is rough, so that growth may be false. Near or below the simulated amounts of Si*, DFT's layers rebuild the face or react, so their saturation is unsure, and a real face may go on reacting.", "rev-vdW-DF2": 573.0, "r²SCAN+rVV10": 648.0, "optB88-vdW": 598.0, "RPBE": 523.0}], "agreement": {"all methods but RPBE": {"on_each_member's_sign": {"agree": 3, "disagree": 0}, "on_each_pair's_order": {"agree": 2, "disagree": 0, "too_close_to_tell": 1}}, "all methods": {"on_each_member's_sign": {"agree": 4, "disagree": 0}, "on_each_pair's_order": {"agree": 3, "disagree": 0, "too_close_to_tell": 3}}, "optB88-vdW against rev-vdW-DF2": {"on_each_member's_sign": {"agree": 3, "disagree": 0}, "on_each_pair's_order": {"agree": 2, "disagree": 0, "too_close_to_tell": 1}, "mean_difference": 16.7, "mean_absolute_difference_as_percent_of_the_mean_size": 2.6, "mean_absolute_difference_in_changes_between_members_as_percent_of_their_mean_size": 20.0}, "r²SCAN+rVV10 against rev-vdW-DF2": {"on_each_member's_sign": {"agree": 2, "disagree": 0}, "on_each_pair's_order": {"agree": 1, "disagree": 0}, "mean_difference": 62.5, "mean_absolute_difference_as_percent_of_the_mean_size": 9.8, "mean_absolute_difference_in_changes_between_members_as_percent_of_their_mean_size": 20.0}, "RPBE against rev-vdW-DF2": {"on_each_member's_sign": {"agree": 4, "disagree": 0}, "on_each_pair's_order": {"agree": 3, "disagree": 0, "too_close_to_tell": 3}, "mean_difference": -68.8, "mean_absolute_difference_as_percent_of_the_mean_size": 10.4, "mean_absolute_difference_in_changes_between_members_as_percent_of_their_mean_size": 43.8}}}, {"quantity": "the lowest temperature at which the precursor by itself goes on depositing its metal, or a carbide, nitride, oxide or phosphide of it, in K", "methods_and_checks": ["Our own mean-field simulations of thermal ALD on one face of the film, every 25 °C from 50 to 650 °C, with rate constants from plane-wave DFT: rev-vdW-DF2's structures and vibrations, and each functional's single points. The model has only the film's own surface and buries free carbon only where a quantity says so, so it can miss the decomposition that ends a real window. It assumes that by-products never return, so that an uphill cycle can run, that a dose of Si or B limits itself, and that just one layer of a compound film can react in a cycle, and mixes freely. It also assumes that H and a co-reactant's own species don't crowd the precursor's, though in DFT's layers they do. Many windows rest on that, so a note gives rev-vdW-DF2's value with shared crowding where it differs. Each cycle has its own list of steps, whose choice can change a carbon-bearing precursor's growth hundreds of times, and decide whether there is any. A full layer can jam, since a step's products need their whole size in it, which can give a false lack of growth. Growth can be very sensitive to those sizes: making one residue 7% smaller cut one cycle's a hundredfold, and giving fragments that differ only in H their own sizes, in place of one, moved some onsets by over 200 K, in several functionals alike. Growth counts as the film's where it's near its composition, the precursor doesn't go on depositing with its residues, and no one foreign solid stays favoured, with over one atom a nm² of its foreign elements on the face, through all the doses (in unlimited growth, the precursor's) of the last cycle, or of most of the last ones where they swing. One usually is after some dose, so a real film may be impure. Growth doesn't count as self-limited where a longer dose of the precursor, or of a co-reactant with Al or Zn, was found to raise the deposit steeply, to several layers. All four functionals put every checked deposition from a halide, a carbonyl or RuO4 too far uphill, by about half of its enthalpy's mean size, so a lack of growth, or etching, may be false even where they agree. This model missed our pass mark against published processes (70% of each outcome right, and temperatures within 50 K, better than guessing their median and 75% in order). So did an earlier version, whose cases guided its changes. It ran at its own doses, on flat faces, and is fitted to no case, but wasn't built blind to any. Growth counted, self-limited or not, at any temperature that the paper tried, unless one foreign solid stayed favoured. The figures are rev-vdW-DF2's. Its new cases are too few for a pass. Of 6 processes that grew the metal, it grew it in 3, but all of those are just old cases with one more dose. In 6 that grew an oxide or a nitride, it grew no metal, but nothing else either. For 7 precursors, its temperatures of decomposition were a mean 219 K from the published ones (42% of the absolute temperature; +162 K with its sign), or 120 K (23%; +40 K) if their carbon can become graphite, against 85 K for guessing their median. Many of the published ones are only upper bounds, and one is disputed. On the old cases, which are no test of the changes, it grew the metal in 19 of the 24 that did (RPBE in 4, and rev-vdW-DF2 in 2 if every adsorbate crowds every other), and wrongly in 3 of the 11 that didn't. It was off by 78 K (16%; +58 K) in 18 lowest reported temperatures of growth, against 47 K for guessing, and by 267 K (50%; +255 K) in 8 of decomposition, or 126 K (24%; +37 K) with graphite, against 86 K. Temperatures outside 50 to 650 °C count as those ends, and without graphite 9 of the 15 precursors didn't decompose below 650 °C. Most of the processes that grew the metal burn the ligands of Ru, Rh or Ir, and none confirms the model's growth from a chloride, or of a silicide or an aluminide. The model also missed our pass mark on published processes for Co, Cu, Ni, Pt, W and four nitrides, with no silicide or aluminide among them. They were listed beforehand, but the model was then changed after runs on closely related cycles, and a few weren't calculated. In rev-vdW-DF2 it grew the metal in 13 of 15 that did (7 if every adsorbate crowds every other, and 4 in RPBE), though two of those were only a Cu precursor's own decomposition. The count stayed at 13 until more of nitrogen's steps were added, which made it 14, but that came after these results had been seen, so the gain is no test. It grew the metal in just 2 of 12 more that had been set aside as poorer tests. It grew a conducting nitride in 2 of 10 that did, and only from 450 °C. Of 28 that gave an oxide, another nitride or nothing, it wrongly grew the conductor in 11 (4 with that crowding), and nothing in 14. With O₂ or O₃ as the only co-reactant, all 12 processes of Co, Cu, Ni and W really gave oxides, but it gave the metal in 7. It was off by a mean 122 K (23% of the absolute temperature; +89 K with its sign) in 11 lowest reported temperatures of growth, most of all on the nitrides, against 79 K for guessing their median. In 11 temperatures of decomposition, many only bounds and none on Cu or Ni, it was off by 264 K (51%; +264 K), or 135 K (26%; +84 K) with graphite, against 66 K. Those figures count as 650 °C the 2 that didn't grow below that, and the 7 that didn't decompose (1 with graphite)."], "members": [{"member": "Ti(C6H6)2", "note": "No temperature can be given in rev-vdW-DF2, r²SCAN+rVV10, optB88-vdW and RPBE. The precursor's carbon has no sink in the model's main runs, so any that stays shuts the face, and limits the growth by assumption. A lack of deposition by the precursor alone, or a window's upper end, is therefore no sign that it's stable. In the other limit, if its carbon can also become graphite with no barrier, which may be too easy, the precursor alone first goes on depositing at 325 °C in rev-vdW-DF2."}, {"member": "Ti(CH3)2Cp2", "note": "No temperature can be given in rev-vdW-DF2, r²SCAN+rVV10, optB88-vdW and RPBE. The precursor's carbon has no sink in the model's main runs, so any that stays shuts the face, and limits the growth by assumption. A lack of deposition by the precursor alone, or a window's upper end, is therefore no sign that it's stable. In the other limit, if its carbon can also become graphite with no barrier, which may be too easy, the precursor alone first goes on depositing at 375 °C in rev-vdW-DF2."}, {"member": "Ti(CH3)Cl3", "note": "No temperature can be given in rev-vdW-DF2 and r²SCAN+rVV10. With shared crowding, 523 K. Any metal from the precursor by itself grows at this compound face's rates, though it would soon cover the face, so such growth may be false. The precursor's carbon has no sink in the model's main runs, so any that stays shuts the face, and limits the growth by assumption. A lack of deposition by the precursor alone, or a window's upper end, is therefore no sign that it's stable. In the other limit, if its carbon can also become graphite with no barrier, which may be too easy, the precursor alone first goes on depositing at 275 °C in rev-vdW-DF2. TiCl3 leaves as fast as its vapour pressure in the model allows at 200 to 225 °C in r²SCAN+rVV10; 225 to 250 °C in optB88-vdW. That rate is an upper bound, and the pressure can be several powers of ten off, so any etching, onset or end of growth there is unsure.", "optB88-vdW": 573.0, "RPBE": 598.0}, {"member": "Ti(CH3CH(CH3)O)4", "note": "No temperature can be given in rev-vdW-DF2 and r²SCAN+rVV10. With shared crowding, 823 K. Any metal from the precursor by itself grows at this compound face's rates, though it would soon cover the face, so such growth may be false. The precursor's carbon has no sink in the model's main runs, so any that stays shuts the face, and limits the growth by assumption. A lack of deposition by the precursor alone, or a window's upper end, is therefore no sign that it's stable. In the other limit, if its carbon can also become graphite with no barrier, which may be too easy, the precursor alone first goes on depositing at 300 °C in rev-vdW-DF2.", "optB88-vdW": 898.0, "RPBE": 573.0}, {"member": "Ti(N(CH3)2)2Cl2", "note": "No temperature can be given in RPBE. With shared crowding, 823 K. Any metal from the precursor by itself grows at this compound face's rates, though it would soon cover the face, so such growth may be false. The precursor's carbon has no sink in the model's main runs, so any that stays shuts the face, and limits the growth by assumption. A lack of deposition by the precursor alone, or a window's upper end, is therefore no sign that it's stable. In the other limit, if its carbon can also become graphite with no barrier, which may be too easy, the precursor alone first goes on depositing at 500 °C in rev-vdW-DF2.", "rev-vdW-DF2": 773.0, "r²SCAN+rVV10": 848.0, "optB88-vdW": 823.0}, {"member": "Ti(N(CH3)2)3Cp", "note": "No temperature can be given in rev-vdW-DF2, r²SCAN+rVV10, optB88-vdW and RPBE. As the precursor lands, a ligand already lets go of much of its hold on the metal, so its binding includes that, and its first barriers aren't those of the whole molecule. Whether a search finds such a form is partly chance, and can make similar precursors' binding differ by over 2 eV. The precursor's carbon has no sink in the model's main runs, so any that stays shuts the face, and limits the growth by assumption. A lack of deposition by the precursor alone, or a window's upper end, is therefore no sign that it's stable. In the other limit, if its carbon can also become graphite with no barrier, which may be too easy, the precursor alone first goes on depositing at 400 °C in rev-vdW-DF2."}, {"member": "Ti(N(CH3)2)4", "note": "No temperature can be given in rev-vdW-DF2, r²SCAN+rVV10, optB88-vdW and RPBE. The precursor's carbon has no sink in the model's main runs, so any that stays shuts the face, and limits the growth by assumption. A lack of deposition by the precursor alone, or a window's upper end, is therefore no sign that it's stable. In the other limit, if its carbon can also become graphite with no barrier, which may be too easy, the precursor alone first goes on depositing at 375 °C in rev-vdW-DF2."}, {"member": "TiBr4", "note": "None up to 923 K in rev-vdW-DF2, r²SCAN+rVV10, optB88-vdW and RPBE."}, {"member": "TiCl4", "note": "None up to 923 K in rev-vdW-DF2, r²SCAN+rVV10, optB88-vdW and RPBE. "}, {"member": "TiCpCl3", "note": "No temperature can be given in rev-vdW-DF2, r²SCAN+rVV10, optB88-vdW and RPBE. The precursor's carbon has no sink in the model's main runs, so any that stays shuts the face, and limits the growth by assumption. A lack of deposition by the precursor alone, or a window's upper end, is therefore no sign that it's stable. In the other limit, if its carbon can also become graphite with no barrier, which may be too easy, the precursor alone first goes on depositing at 425 °C in rev-vdW-DF2."}, {"member": "TiF4", "note": "None up to 923 K in rev-vdW-DF2, r²SCAN+rVV10, optB88-vdW and RPBE. TiF3 leaves as fast as its vapour pressure in the model allows at 375 to 400 °C in r²SCAN+rVV10; 325 °C in optB88-vdW. That rate is an upper bound, and the pressure can be several powers of ten off, so any etching, onset or end of growth there is unsure."}, {"member": "TiI4", "note": "None up to 923 K in rev-vdW-DF2, r²SCAN+rVV10, optB88-vdW and RPBE."}], "agreement": {"all methods but RPBE": {"on_each_member's_sign": {"agree": 1, "disagree": 0}, "on_each_pair's_order": {"agree": 0, "disagree": 0}}, "all methods": {"on_each_member's_sign": {"agree": 3, "disagree": 0}, "on_each_pair's_order": {"agree": 0, "disagree": 0, "too_close_to_tell": 1}}, "RPBE against optB88-vdW": {"on_each_member's_sign": {"agree": 2, "disagree": 0}, "on_each_pair's_order": {"agree": 0, "disagree": 0, "too_close_to_tell": 1}, "mean_difference": -150.0, "mean_absolute_difference_as_percent_of_the_mean_size": 23.8, "mean_absolute_difference_in_changes_between_members_as_percent_of_their_mean_size": 107.7}}}, {"quantity": "the lowest temperature at which one dose of the precursor by itself leaves a C atom a nm² in broken ligands, in K", "methods_and_checks": ["Our own mean-field simulations of thermal ALD on one face of the film, every 25 °C from 50 to 650 °C, with rate constants from plane-wave DFT: rev-vdW-DF2's structures and vibrations, and each functional's single points. The model has only the film's own surface and buries free carbon only where a quantity says so, so it can miss the decomposition that ends a real window. It assumes that by-products never return, so that an uphill cycle can run, that a dose of Si or B limits itself, and that just one layer of a compound film can react in a cycle, and mixes freely. It also assumes that H and a co-reactant's own species don't crowd the precursor's, though in DFT's layers they do. Many windows rest on that, so a note gives rev-vdW-DF2's value with shared crowding where it differs. Each cycle has its own list of steps, whose choice can change a carbon-bearing precursor's growth hundreds of times, and decide whether there is any. A full layer can jam, since a step's products need their whole size in it, which can give a false lack of growth. Growth can be very sensitive to those sizes: making one residue 7% smaller cut one cycle's a hundredfold, and giving fragments that differ only in H their own sizes, in place of one, moved some onsets by over 200 K, in several functionals alike. Growth counts as the film's where it's near its composition, the precursor doesn't go on depositing with its residues, and no one foreign solid stays favoured, with over one atom a nm² of its foreign elements on the face, through all the doses (in unlimited growth, the precursor's) of the last cycle, or of most of the last ones where they swing. One usually is after some dose, so a real film may be impure. Growth doesn't count as self-limited where a longer dose of the precursor, or of a co-reactant with Al or Zn, was found to raise the deposit steeply, to several layers. All four functionals put every checked deposition from a halide, a carbonyl or RuO4 too far uphill, by about half of its enthalpy's mean size, so a lack of growth, or etching, may be false even where they agree. This model missed our pass mark against published processes (70% of each outcome right, and temperatures within 50 K, better than guessing their median and 75% in order). So did an earlier version, whose cases guided its changes. It ran at its own doses, on flat faces, and is fitted to no case, but wasn't built blind to any. Growth counted, self-limited or not, at any temperature that the paper tried, unless one foreign solid stayed favoured. The figures are rev-vdW-DF2's. Its new cases are too few for a pass. Of 6 processes that grew the metal, it grew it in 3, but all of those are just old cases with one more dose. In 6 that grew an oxide or a nitride, it grew no metal, but nothing else either. For 7 precursors, its temperatures of decomposition were a mean 219 K from the published ones (42% of the absolute temperature; +162 K with its sign), or 120 K (23%; +40 K) if their carbon can become graphite, against 85 K for guessing their median. Many of the published ones are only upper bounds, and one is disputed. On the old cases, which are no test of the changes, it grew the metal in 19 of the 24 that did (RPBE in 4, and rev-vdW-DF2 in 2 if every adsorbate crowds every other), and wrongly in 3 of the 11 that didn't. It was off by 78 K (16%; +58 K) in 18 lowest reported temperatures of growth, against 47 K for guessing, and by 267 K (50%; +255 K) in 8 of decomposition, or 126 K (24%; +37 K) with graphite, against 86 K. Temperatures outside 50 to 650 °C count as those ends, and without graphite 9 of the 15 precursors didn't decompose below 650 °C. Most of the processes that grew the metal burn the ligands of Ru, Rh or Ir, and none confirms the model's growth from a chloride, or of a silicide or an aluminide. The model also missed our pass mark on published processes for Co, Cu, Ni, Pt, W and four nitrides, with no silicide or aluminide among them. They were listed beforehand, but the model was then changed after runs on closely related cycles, and a few weren't calculated. In rev-vdW-DF2 it grew the metal in 13 of 15 that did (7 if every adsorbate crowds every other, and 4 in RPBE), though two of those were only a Cu precursor's own decomposition. The count stayed at 13 until more of nitrogen's steps were added, which made it 14, but that came after these results had been seen, so the gain is no test. It grew the metal in just 2 of 12 more that had been set aside as poorer tests. It grew a conducting nitride in 2 of 10 that did, and only from 450 °C. Of 28 that gave an oxide, another nitride or nothing, it wrongly grew the conductor in 11 (4 with that crowding), and nothing in 14. With O₂ or O₃ as the only co-reactant, all 12 processes of Co, Cu, Ni and W really gave oxides, but it gave the metal in 7. It was off by a mean 122 K (23% of the absolute temperature; +89 K with its sign) in 11 lowest reported temperatures of growth, most of all on the nitrides, against 79 K for guessing their median. In 11 temperatures of decomposition, many only bounds and none on Cu or Ni, it was off by 264 K (51%; +264 K), or 135 K (26%; +84 K) with graphite, against 66 K. Those figures count as 650 °C the 2 that didn't grow below that, and the 7 that didn't decompose (1 with graphite)."], "members": [{"member": "Ti(C6H6)2", "note": "None up to 923 K in RPBE. Perhaps lower in rev-vdW-DF2, r²SCAN+rVV10 and optB88-vdW. The precursor's carbon has no sink in the model's main runs, so any that stays shuts the face, and limits the growth by assumption. A lack of deposition by the precursor alone, or a window's upper end, is therefore no sign that it's stable. In the other limit, if its carbon can also become graphite with no barrier, which may be too easy, the precursor alone first goes on depositing at 325 °C in rev-vdW-DF2.", "rev-vdW-DF2": 323.0, "r²SCAN+rVV10": 323.0, "optB88-vdW": 323.0}, {"member": "Ti(CH3)2Cp2", "note": "Perhaps lower in rev-vdW-DF2, r²SCAN+rVV10, optB88-vdW and RPBE. The precursor's carbon has no sink in the model's main runs, so any that stays shuts the face, and limits the growth by assumption. A lack of deposition by the precursor alone, or a window's upper end, is therefore no sign that it's stable. In the other limit, if its carbon can also become graphite with no barrier, which may be too easy, the precursor alone first goes on depositing at 375 °C in rev-vdW-DF2.", "rev-vdW-DF2": 323.0, "r²SCAN+rVV10": 323.0, "optB88-vdW": 323.0, "RPBE": 323.0}, {"member": "Ti(CH3)Cl3", "note": "Perhaps lower in rev-vdW-DF2, r²SCAN+rVV10, optB88-vdW and RPBE. Any metal from the precursor by itself grows at this compound face's rates, though it would soon cover the face, so such growth may be false. The precursor's carbon has no sink in the model's main runs, so any that stays shuts the face, and limits the growth by assumption. A lack of deposition by the precursor alone, or a window's upper end, is therefore no sign that it's stable. In the other limit, if its carbon can also become graphite with no barrier, which may be too easy, the precursor alone first goes on depositing at 275 °C in rev-vdW-DF2. TiCl3 leaves as fast as its vapour pressure in the model allows at 200 to 225 °C in r²SCAN+rVV10; 225 to 250 °C in optB88-vdW. That rate is an upper bound, and the pressure can be several powers of ten off, so any etching, onset or end of growth there is unsure.", "rev-vdW-DF2": 323.0, "r²SCAN+rVV10": 323.0, "optB88-vdW": 323.0, "RPBE": 323.0}, {"member": "Ti(CH3CH(CH3)O)4", "note": "Perhaps lower in rev-vdW-DF2, r²SCAN+rVV10 and optB88-vdW. With shared crowding, 498 K. Any metal from the precursor by itself grows at this compound face's rates, though it would soon cover the face, so such growth may be false. The precursor's carbon has no sink in the model's main runs, so any that stays shuts the face, and limits the growth by assumption. A lack of deposition by the precursor alone, or a window's upper end, is therefore no sign that it's stable. In the other limit, if its carbon can also become graphite with no barrier, which may be too easy, the precursor alone first goes on depositing at 300 °C in rev-vdW-DF2.", "rev-vdW-DF2": 323.0, "r²SCAN+rVV10": 323.0, "optB88-vdW": 323.0, "RPBE": 648.0}, {"member": "Ti(N(CH3)2)2Cl2", "note": "Perhaps lower in rev-vdW-DF2, r²SCAN+rVV10, optB88-vdW and RPBE. Any metal from the precursor by itself grows at this compound face's rates, though it would soon cover the face, so such growth may be false. The precursor's carbon has no sink in the model's main runs, so any that stays shuts the face, and limits the growth by assumption. A lack of deposition by the precursor alone, or a window's upper end, is therefore no sign that it's stable. In the other limit, if its carbon can also become graphite with no barrier, which may be too easy, the precursor alone first goes on depositing at 500 °C in rev-vdW-DF2.", "rev-vdW-DF2": 323.0, "r²SCAN+rVV10": 323.0, "optB88-vdW": 323.0, "RPBE": 323.0}, {"member": "Ti(N(CH3)2)3Cp", "note": "None up to 923 K in RPBE. Perhaps lower in rev-vdW-DF2, r²SCAN+rVV10 and optB88-vdW. As the precursor lands, a ligand already lets go of much of its hold on the metal, so its binding includes that, and its first barriers aren't those of the whole molecule. Whether a search finds such a form is partly chance, and can make similar precursors' binding differ by over 2 eV. The precursor's carbon has no sink in the model's main runs, so any that stays shuts the face, and limits the growth by assumption. A lack of deposition by the precursor alone, or a window's upper end, is therefore no sign that it's stable. In the other limit, if its carbon can also become graphite with no barrier, which may be too easy, the precursor alone first goes on depositing at 400 °C in rev-vdW-DF2.", "rev-vdW-DF2": 323.0, "r²SCAN+rVV10": 323.0, "optB88-vdW": 323.0}, {"member": "Ti(N(CH3)2)4", "note": "None up to 923 K in RPBE. Perhaps lower in rev-vdW-DF2, r²SCAN+rVV10 and optB88-vdW. The precursor's carbon has no sink in the model's main runs, so any that stays shuts the face, and limits the growth by assumption. A lack of deposition by the precursor alone, or a window's upper end, is therefore no sign that it's stable. In the other limit, if its carbon can also become graphite with no barrier, which may be too easy, the precursor alone first goes on depositing at 375 °C in rev-vdW-DF2.", "rev-vdW-DF2": 323.0, "r²SCAN+rVV10": 323.0, "optB88-vdW": 323.0}, {"member": "TiCpCl3", "note": "With shared crowding, 573 K. The precursor's carbon has no sink in the model's main runs, so any that stays shuts the face, and limits the growth by assumption. A lack of deposition by the precursor alone, or a window's upper end, is therefore no sign that it's stable. In the other limit, if its carbon can also become graphite with no barrier, which may be too easy, the precursor alone first goes on depositing at 425 °C in rev-vdW-DF2.", "rev-vdW-DF2": 423.0, "r²SCAN+rVV10": 473.0, "optB88-vdW": 423.0, "RPBE": 573.0}], "agreement": {"all methods but RPBE": {"on_each_member's_sign": {"agree": 8, "disagree": 0}, "on_each_pair's_order": {"agree": 7, "disagree": 0, "too_close_to_tell": 21}}, "all methods": {"on_each_member's_sign": {"agree": 8, "disagree": 0}, "on_each_pair's_order": {"agree": 6, "disagree": 1, "too_close_to_tell": 21}}, "r²SCAN+rVV10 against rev-vdW-DF2": {"on_each_member's_sign": {"agree": 8, "disagree": 0}, "on_each_pair's_order": {"agree": 7, "disagree": 0, "too_close_to_tell": 21}, "mean_difference": 6.25, "mean_absolute_difference_as_percent_of_the_mean_size": 1.9, "mean_absolute_difference_in_changes_between_members_as_percent_of_their_mean_size": null}, "optB88-vdW against rev-vdW-DF2": {"on_each_member's_sign": {"agree": 8, "disagree": 0}, "on_each_pair's_order": {"agree": 7, "disagree": 0, "too_close_to_tell": 21}, "mean_difference": 0.0, "mean_absolute_difference_as_percent_of_the_mean_size": 0.0, "mean_absolute_difference_in_changes_between_members_as_percent_of_their_mean_size": null}, "RPBE against rev-vdW-DF2": {"on_each_member's_sign": {"agree": 5, "disagree": 0}, "on_each_pair's_order": {"agree": 3, "disagree": 1, "too_close_to_tell": 6}, "mean_difference": 95.0, "mean_absolute_difference_as_percent_of_the_mean_size": 27.7, "mean_absolute_difference_in_changes_between_members_as_percent_of_their_mean_size": 400.0}}}, {"quantity": "the lowest temperature at which the precursor by itself goes on depositing if its carbon can also become graphite with no barrier, in K", "methods_and_checks": ["Our own mean-field simulations of thermal ALD on one face of the film, every 25 °C from 50 to 650 °C, with rate constants from plane-wave DFT: rev-vdW-DF2's structures and vibrations, and each functional's single points. The model has only the film's own surface and buries free carbon only where a quantity says so, so it can miss the decomposition that ends a real window. It assumes that by-products never return, so that an uphill cycle can run, that a dose of Si or B limits itself, and that just one layer of a compound film can react in a cycle, and mixes freely. It also assumes that H and a co-reactant's own species don't crowd the precursor's, though in DFT's layers they do. Many windows rest on that, so a note gives rev-vdW-DF2's value with shared crowding where it differs. Each cycle has its own list of steps, whose choice can change a carbon-bearing precursor's growth hundreds of times, and decide whether there is any. A full layer can jam, since a step's products need their whole size in it, which can give a false lack of growth. Growth can be very sensitive to those sizes: making one residue 7% smaller cut one cycle's a hundredfold, and giving fragments that differ only in H their own sizes, in place of one, moved some onsets by over 200 K, in several functionals alike. Growth counts as the film's where it's near its composition, the precursor doesn't go on depositing with its residues, and no one foreign solid stays favoured, with over one atom a nm² of its foreign elements on the face, through all the doses (in unlimited growth, the precursor's) of the last cycle, or of most of the last ones where they swing. One usually is after some dose, so a real film may be impure. Growth doesn't count as self-limited where a longer dose of the precursor, or of a co-reactant with Al or Zn, was found to raise the deposit steeply, to several layers. All four functionals put every checked deposition from a halide, a carbonyl or RuO4 too far uphill, by about half of its enthalpy's mean size, so a lack of growth, or etching, may be false even where they agree. This model missed our pass mark against published processes (70% of each outcome right, and temperatures within 50 K, better than guessing their median and 75% in order). So did an earlier version, whose cases guided its changes. It ran at its own doses, on flat faces, and is fitted to no case, but wasn't built blind to any. Growth counted, self-limited or not, at any temperature that the paper tried, unless one foreign solid stayed favoured. The figures are rev-vdW-DF2's. Its new cases are too few for a pass. Of 6 processes that grew the metal, it grew it in 3, but all of those are just old cases with one more dose. In 6 that grew an oxide or a nitride, it grew no metal, but nothing else either. For 7 precursors, its temperatures of decomposition were a mean 219 K from the published ones (42% of the absolute temperature; +162 K with its sign), or 120 K (23%; +40 K) if their carbon can become graphite, against 85 K for guessing their median. Many of the published ones are only upper bounds, and one is disputed. On the old cases, which are no test of the changes, it grew the metal in 19 of the 24 that did (RPBE in 4, and rev-vdW-DF2 in 2 if every adsorbate crowds every other), and wrongly in 3 of the 11 that didn't. It was off by 78 K (16%; +58 K) in 18 lowest reported temperatures of growth, against 47 K for guessing, and by 267 K (50%; +255 K) in 8 of decomposition, or 126 K (24%; +37 K) with graphite, against 86 K. Temperatures outside 50 to 650 °C count as those ends, and without graphite 9 of the 15 precursors didn't decompose below 650 °C. Most of the processes that grew the metal burn the ligands of Ru, Rh or Ir, and none confirms the model's growth from a chloride, or of a silicide or an aluminide. The model also missed our pass mark on published processes for Co, Cu, Ni, Pt, W and four nitrides, with no silicide or aluminide among them. They were listed beforehand, but the model was then changed after runs on closely related cycles, and a few weren't calculated. In rev-vdW-DF2 it grew the metal in 13 of 15 that did (7 if every adsorbate crowds every other, and 4 in RPBE), though two of those were only a Cu precursor's own decomposition. The count stayed at 13 until more of nitrogen's steps were added, which made it 14, but that came after these results had been seen, so the gain is no test. It grew the metal in just 2 of 12 more that had been set aside as poorer tests. It grew a conducting nitride in 2 of 10 that did, and only from 450 °C. Of 28 that gave an oxide, another nitride or nothing, it wrongly grew the conductor in 11 (4 with that crowding), and nothing in 14. With O₂ or O₃ as the only co-reactant, all 12 processes of Co, Cu, Ni and W really gave oxides, but it gave the metal in 7. It was off by a mean 122 K (23% of the absolute temperature; +89 K with its sign) in 11 lowest reported temperatures of growth, most of all on the nitrides, against 79 K for guessing their median. In 11 temperatures of decomposition, many only bounds and none on Cu or Ni, it was off by 264 K (51%; +264 K), or 135 K (26%; +84 K) with graphite, against 66 K. Those figures count as 650 °C the 2 that didn't grow below that, and the 7 that didn't decompose (1 with graphite)."], "members": [{"member": "Ti(C6H6)2", "note": "No temperature can be given in RPBE. With shared crowding, 623 K. The precursor's carbon has no sink in the model's main runs, so any that stays shuts the face, and limits the growth by assumption. A lack of deposition by the precursor alone, or a window's upper end, is therefore no sign that it's stable. In the other limit, if its carbon can also become graphite with no barrier, which may be too easy, the precursor alone first goes on depositing at 325 °C in rev-vdW-DF2.", "rev-vdW-DF2": 598.0, "r²SCAN+rVV10": 623.0, "optB88-vdW": 598.0}, {"member": "Ti(CH3)2Cp2", "note": "The precursor's carbon has no sink in the model's main runs, so any that stays shuts the face, and limits the growth by assumption. A lack of deposition by the precursor alone, or a window's upper end, is therefore no sign that it's stable. In the other limit, if its carbon can also become graphite with no barrier, which may be too easy, the precursor alone first goes on depositing at 375 °C in rev-vdW-DF2.", "rev-vdW-DF2": 648.0, "r²SCAN+rVV10": 673.0, "optB88-vdW": 623.0, "RPBE": 773.0}, {"member": "Ti(CH3)Cl3", "note": "With shared crowding, 498 K. Any metal from the precursor by itself grows at this compound face's rates, though it would soon cover the face, so such growth may be false. The precursor's carbon has no sink in the model's main runs, so any that stays shuts the face, and limits the growth by assumption. A lack of deposition by the precursor alone, or a window's upper end, is therefore no sign that it's stable. In the other limit, if its carbon can also become graphite with no barrier, which may be too easy, the precursor alone first goes on depositing at 275 °C in rev-vdW-DF2. TiCl3 leaves as fast as its vapour pressure in the model allows at 200 to 225 °C in r²SCAN+rVV10; 225 to 250 °C in optB88-vdW. That rate is an upper bound, and the pressure can be several powers of ten off, so any etching, onset or end of growth there is unsure.", "rev-vdW-DF2": 548.0, "r²SCAN+rVV10": 548.0, "optB88-vdW": 548.0, "RPBE": 598.0}, {"member": "Ti(CH3CH(CH3)O)4", "note": "Any metal from the precursor by itself grows at this compound face's rates, though it would soon cover the face, so such growth may be false. The precursor's carbon has no sink in the model's main runs, so any that stays shuts the face, and limits the growth by assumption. A lack of deposition by the precursor alone, or a window's upper end, is therefore no sign that it's stable. In the other limit, if its carbon can also become graphite with no barrier, which may be too easy, the precursor alone first goes on depositing at 300 °C in rev-vdW-DF2.", "rev-vdW-DF2": 573.0, "r²SCAN+rVV10": 723.0, "optB88-vdW": 548.0, "RPBE": 523.0}, {"member": "Ti(N(CH3)2)2Cl2", "note": "No temperature can be given in RPBE. With shared crowding, 823 K. Any metal from the precursor by itself grows at this compound face's rates, though it would soon cover the face, so such growth may be false. The precursor's carbon has no sink in the model's main runs, so any that stays shuts the face, and limits the growth by assumption. A lack of deposition by the precursor alone, or a window's upper end, is therefore no sign that it's stable. In the other limit, if its carbon can also become graphite with no barrier, which may be too easy, the precursor alone first goes on depositing at 500 °C in rev-vdW-DF2.", "rev-vdW-DF2": 773.0, "r²SCAN+rVV10": 773.0, "optB88-vdW": 823.0}, {"member": "Ti(N(CH3)2)3Cp", "note": "No temperature can be given in RPBE. As the precursor lands, a ligand already lets go of much of its hold on the metal, so its binding includes that, and its first barriers aren't those of the whole molecule. Whether a search finds such a form is partly chance, and can make similar precursors' binding differ by over 2 eV. The precursor's carbon has no sink in the model's main runs, so any that stays shuts the face, and limits the growth by assumption. A lack of deposition by the precursor alone, or a window's upper end, is therefore no sign that it's stable. In the other limit, if its carbon can also become graphite with no barrier, which may be too easy, the precursor alone first goes on depositing at 400 °C in rev-vdW-DF2.", "rev-vdW-DF2": 673.0, "r²SCAN+rVV10": 898.0, "optB88-vdW": 648.0}, {"member": "Ti(N(CH3)2)4", "note": "No temperature can be given in RPBE. With shared crowding, 623 K. The precursor's carbon has no sink in the model's main runs, so any that stays shuts the face, and limits the growth by assumption. A lack of deposition by the precursor alone, or a window's upper end, is therefore no sign that it's stable. In the other limit, if its carbon can also become graphite with no barrier, which may be too easy, the precursor alone first goes on depositing at 375 °C in rev-vdW-DF2.", "rev-vdW-DF2": 648.0, "r²SCAN+rVV10": 923.0, "optB88-vdW": 673.0}, {"member": "TiCpCl3", "note": "The precursor's carbon has no sink in the model's main runs, so any that stays shuts the face, and limits the growth by assumption. A lack of deposition by the precursor alone, or a window's upper end, is therefore no sign that it's stable. In the other limit, if its carbon can also become graphite with no barrier, which may be too easy, the precursor alone first goes on depositing at 425 °C in rev-vdW-DF2.", "rev-vdW-DF2": 698.0, "r²SCAN+rVV10": 748.0, "optB88-vdW": 698.0, "RPBE": 748.0}], "agreement": {"all methods but RPBE": {"on_each_member's_sign": {"agree": 8, "disagree": 0}, "on_each_pair's_order": {"agree": 15, "disagree": 6, "too_close_to_tell": 7}}, "all methods": {"on_each_member's_sign": {"agree": 8, "disagree": 0}, "on_each_pair's_order": {"agree": 14, "disagree": 7, "too_close_to_tell": 7}}, "r²SCAN+rVV10 against rev-vdW-DF2": {"on_each_member's_sign": {"agree": 8, "disagree": 0}, "on_each_pair's_order": {"agree": 16, "disagree": 4, "too_close_to_tell": 8}, "mean_difference": 93.8, "mean_absolute_difference_as_percent_of_the_mean_size": 14.5, "mean_absolute_difference_in_changes_between_members_as_percent_of_their_mean_size": 142.3}, "optB88-vdW against rev-vdW-DF2": {"on_each_member's_sign": {"agree": 8, "disagree": 0}, "on_each_pair's_order": {"agree": 20, "disagree": 0, "too_close_to_tell": 8}, "mean_difference": 0.0, "mean_absolute_difference_as_percent_of_the_mean_size": 2.9, "mean_absolute_difference_in_changes_between_members_as_percent_of_their_mean_size": 35.1}, "RPBE against rev-vdW-DF2": {"on_each_member's_sign": {"agree": 4, "disagree": 0}, "on_each_pair's_order": {"agree": 4, "disagree": 0, "too_close_to_tell": 2}, "mean_difference": 43.8, "mean_absolute_difference_as_percent_of_the_mean_size": 11.1}}}, {"quantity": "the width of the film's window of self-limited growth up to 400 °C, in K (25 for each temperature in it)", "methods_and_checks": ["Our own mean-field simulations of thermal ALD on one face of the film, every 25 °C from 50 to 650 °C, with rate constants from plane-wave DFT: rev-vdW-DF2's structures and vibrations, and each functional's single points. The model has only the film's own surface and buries free carbon only where a quantity says so, so it can miss the decomposition that ends a real window. It assumes that by-products never return, so that an uphill cycle can run, that a dose of Si or B limits itself, and that just one layer of a compound film can react in a cycle, and mixes freely. It also assumes that H and a co-reactant's own species don't crowd the precursor's, though in DFT's layers they do. Many windows rest on that, so a note gives rev-vdW-DF2's value with shared crowding where it differs. Each cycle has its own list of steps, whose choice can change a carbon-bearing precursor's growth hundreds of times, and decide whether there is any. A full layer can jam, since a step's products need their whole size in it, which can give a false lack of growth. Growth can be very sensitive to those sizes: making one residue 7% smaller cut one cycle's a hundredfold, and giving fragments that differ only in H their own sizes, in place of one, moved some onsets by over 200 K, in several functionals alike. Growth counts as the film's where it's near its composition, the precursor doesn't go on depositing with its residues, and no one foreign solid stays favoured, with over one atom a nm² of its foreign elements on the face, through all the doses (in unlimited growth, the precursor's) of the last cycle, or of most of the last ones where they swing. One usually is after some dose, so a real film may be impure. Growth doesn't count as self-limited where a longer dose of the precursor, or of a co-reactant with Al or Zn, was found to raise the deposit steeply, to several layers. All four functionals put every checked deposition from a halide, a carbonyl or RuO4 too far uphill, by about half of its enthalpy's mean size, so a lack of growth, or etching, may be false even where they agree. This model missed our pass mark against published processes (70% of each outcome right, and temperatures within 50 K, better than guessing their median and 75% in order). So did an earlier version, whose cases guided its changes. It ran at its own doses, on flat faces, and is fitted to no case, but wasn't built blind to any. Growth counted, self-limited or not, at any temperature that the paper tried, unless one foreign solid stayed favoured. The figures are rev-vdW-DF2's. Its new cases are too few for a pass. Of 6 processes that grew the metal, it grew it in 3, but all of those are just old cases with one more dose. In 6 that grew an oxide or a nitride, it grew no metal, but nothing else either. For 7 precursors, its temperatures of decomposition were a mean 219 K from the published ones (42% of the absolute temperature; +162 K with its sign), or 120 K (23%; +40 K) if their carbon can become graphite, against 85 K for guessing their median. Many of the published ones are only upper bounds, and one is disputed. On the old cases, which are no test of the changes, it grew the metal in 19 of the 24 that did (RPBE in 4, and rev-vdW-DF2 in 2 if every adsorbate crowds every other), and wrongly in 3 of the 11 that didn't. It was off by 78 K (16%; +58 K) in 18 lowest reported temperatures of growth, against 47 K for guessing, and by 267 K (50%; +255 K) in 8 of decomposition, or 126 K (24%; +37 K) with graphite, against 86 K. Temperatures outside 50 to 650 °C count as those ends, and without graphite 9 of the 15 precursors didn't decompose below 650 °C. Most of the processes that grew the metal burn the ligands of Ru, Rh or Ir, and none confirms the model's growth from a chloride, or of a silicide or an aluminide. The model also missed our pass mark on published processes for Co, Cu, Ni, Pt, W and four nitrides, with no silicide or aluminide among them. They were listed beforehand, but the model was then changed after runs on closely related cycles, and a few weren't calculated. In rev-vdW-DF2 it grew the metal in 13 of 15 that did (7 if every adsorbate crowds every other, and 4 in RPBE), though two of those were only a Cu precursor's own decomposition. The count stayed at 13 until more of nitrogen's steps were added, which made it 14, but that came after these results had been seen, so the gain is no test. It grew the metal in just 2 of 12 more that had been set aside as poorer tests. It grew a conducting nitride in 2 of 10 that did, and only from 450 °C. Of 28 that gave an oxide, another nitride or nothing, it wrongly grew the conductor in 11 (4 with that crowding), and nothing in 14. With O₂ or O₃ as the only co-reactant, all 12 processes of Co, Cu, Ni and W really gave oxides, but it gave the metal in 7. It was off by a mean 122 K (23% of the absolute temperature; +89 K with its sign) in 11 lowest reported temperatures of growth, most of all on the nitrides, against 79 K for guessing their median. In 11 temperatures of decomposition, many only bounds and none on Cu or Ni, it was off by 264 K (51%; +264 K), or 135 K (26%; +84 K) with graphite, against 66 K. Those figures count as 650 °C the 2 that didn't grow below that, and the 7 that didn't decompose (1 with graphite)."], "members": [{"member": "Ti(C6H6)2", "note": "The precursor's carbon has no sink in the model's main runs, so any that stays shuts the face, and limits the growth by assumption. A lack of deposition by the precursor alone, or a window's upper end, is therefore no sign that it's stable. In the other limit, if its carbon can also become graphite with no barrier, which may be too easy, the precursor alone first goes on depositing at 325 °C in rev-vdW-DF2. Near or below the simulated amounts of Si*, DFT's layers rebuild the face or react, so their saturation is unsure, and a real face may go on reacting.", "rev-vdW-DF2": 0.0, "r²SCAN+rVV10": 0.0, "optB88-vdW": 0.0, "RPBE": 0.0}, {"member": "Ti(CH3)2Cp2", "note": "The precursor's carbon has no sink in the model's main runs, so any that stays shuts the face, and limits the growth by assumption. A lack of deposition by the precursor alone, or a window's upper end, is therefore no sign that it's stable. In the other limit, if its carbon can also become graphite with no barrier, which may be too easy, the precursor alone first goes on depositing at 375 °C in rev-vdW-DF2. Near or below the simulated amounts of Si*, DFT's layers rebuild the face or react, so their saturation is unsure, and a real face may go on reacting.", "rev-vdW-DF2": 0.0, "r²SCAN+rVV10": 0.0, "optB88-vdW": 0.0, "RPBE": 0.0}, {"member": "Ti(CH3)Cl3", "note": "Any metal from the precursor by itself grows at this compound face's rates, though it would soon cover the face, so such growth may be false. The precursor's carbon has no sink in the model's main runs, so any that stays shuts the face, and limits the growth by assumption. A lack of deposition by the precursor alone, or a window's upper end, is therefore no sign that it's stable. In the other limit, if its carbon can also become graphite with no barrier, which may be too easy, the precursor alone first goes on depositing at 275 °C in rev-vdW-DF2. TiCl3 leaves as fast as its vapour pressure in the model allows at 175 °C in rev-vdW-DF2; 200 to 225 °C in r²SCAN+rVV10; 225 to 250 °C in optB88-vdW. That rate is an upper bound, and the pressure can be several powers of ten off, so any etching, onset or end of growth there is unsure. Near or below the simulated amounts of Si*, DFT's layers rebuild the face or react, so their saturation is unsure, and a real face may go on reacting.", "rev-vdW-DF2": 0.0, "r²SCAN+rVV10": 0.0, "optB88-vdW": 0.0, "RPBE": 0.0}, {"member": "Ti(CH3CH(CH3)O)4", "note": "Any metal from the precursor by itself grows at this compound face's rates, though it would soon cover the face, so such growth may be false. The precursor's carbon has no sink in the model's main runs, so any that stays shuts the face, and limits the growth by assumption. A lack of deposition by the precursor alone, or a window's upper end, is therefore no sign that it's stable. In the other limit, if its carbon can also become graphite with no barrier, which may be too easy, the precursor alone first goes on depositing at 300 °C in rev-vdW-DF2. Near or below the simulated amounts of Si*, DFT's layers rebuild the face or react, so their saturation is unsure, and a real face may go on reacting.", "rev-vdW-DF2": 0.0, "r²SCAN+rVV10": 0.0, "optB88-vdW": 0.0, "RPBE": 0.0}, {"member": "Ti(N(CH3)2)2Cl2", "note": "Any metal from the precursor by itself grows at this compound face's rates, though it would soon cover the face, so such growth may be false. The precursor's carbon has no sink in the model's main runs, so any that stays shuts the face, and limits the growth by assumption. A lack of deposition by the precursor alone, or a window's upper end, is therefore no sign that it's stable. In the other limit, if its carbon can also become graphite with no barrier, which may be too easy, the precursor alone first goes on depositing at 500 °C in rev-vdW-DF2. Near or below the simulated amounts of Si*, DFT's layers rebuild the face or react, so their saturation is unsure, and a real face may go on reacting.", "rev-vdW-DF2": 0.0, "r²SCAN+rVV10": 0.0, "optB88-vdW": 0.0, "RPBE": 0.0}, {"member": "Ti(N(CH3)2)3Cp", "note": "As the precursor lands, a ligand already lets go of much of its hold on the metal, so its binding includes that, and its first barriers aren't those of the whole molecule. Whether a search finds such a form is partly chance, and can make similar precursors' binding differ by over 2 eV. The precursor's carbon has no sink in the model's main runs, so any that stays shuts the face, and limits the growth by assumption. A lack of deposition by the precursor alone, or a window's upper end, is therefore no sign that it's stable. In the other limit, if its carbon can also become graphite with no barrier, which may be too easy, the precursor alone first goes on depositing at 400 °C in rev-vdW-DF2. Near or below the simulated amounts of Si*, DFT's layers rebuild the face or react, so their saturation is unsure, and a real face may go on reacting.", "rev-vdW-DF2": 0.0, "r²SCAN+rVV10": 0.0, "optB88-vdW": 0.0, "RPBE": 0.0}, {"member": "Ti(N(CH3)2)4", "note": "The precursor's carbon has no sink in the model's main runs, so any that stays shuts the face, and limits the growth by assumption. A lack of deposition by the precursor alone, or a window's upper end, is therefore no sign that it's stable. In the other limit, if its carbon can also become graphite with no barrier, which may be too easy, the precursor alone first goes on depositing at 375 °C in rev-vdW-DF2. Near or below the simulated amounts of Si*, DFT's layers rebuild the face or react, so their saturation is unsure, and a real face may go on reacting.", "rev-vdW-DF2": 0.0, "r²SCAN+rVV10": 0.0, "optB88-vdW": 0.0, "RPBE": 0.0}, {"member": "TiBr4", "note": "With shared crowding, 0 K. Up to 400 °C the film is etched as TiBr3 in only some functionals (400 °C in RPBE), so that may be their error. Near or below the simulated amounts of Si*, DFT's layers rebuild the face or react, so their saturation is unsure, and a real face may go on reacting.", "r²SCAN+rVV10": 0.0, "optB88-vdW": 0.0}, {"member": "TiCl4", "note": "With shared crowding, 25 K. Whether the film grows up to 400 °C in rev-vdW-DF2 is reversed if a metal atom can join or leave the film with one halogen, as at a kink. Near or below the simulated amounts of Si*, DFT's layers rebuild the face or react, so their saturation is unsure, and a real face may go on reacting.", "rev-vdW-DF2": 0.0, "r²SCAN+rVV10": 0.0, "optB88-vdW": 0.0}, {"member": "TiCpCl3", "note": "The precursor's carbon has no sink in the model's main runs, so any that stays shuts the face, and limits the growth by assumption. A lack of deposition by the precursor alone, or a window's upper end, is therefore no sign that it's stable. In the other limit, if its carbon can also become graphite with no barrier, which may be too easy, the precursor alone first goes on depositing at 425 °C in rev-vdW-DF2. Near or below the simulated amounts of Si*, DFT's layers rebuild the face or react, so their saturation is unsure, and a real face may go on reacting.", "rev-vdW-DF2": 0.0, "r²SCAN+rVV10": 0.0, "optB88-vdW": 0.0, "RPBE": 0.0}, {"member": "TiF4", "note": "TiF3 leaves as fast as its vapour pressure in the model allows at 275 to 325 °C in rev-vdW-DF2; 375 to 475 °C in r²SCAN+rVV10; 325 to 400 °C in optB88-vdW. That rate is an upper bound, and the pressure can be several powers of ten off, so any etching, onset or end of growth there is unsure. Whether the film grows up to 400 °C in rev-vdW-DF2 is reversed if a metal atom can join or leave the film with one halogen, as at a kink. Near or below the simulated amounts of Si*, DFT's layers rebuild the face or react, so their saturation is unsure, and a real face may go on reacting.", "rev-vdW-DF2": 0.0, "r²SCAN+rVV10": 0.0, "optB88-vdW": 0.0}, {"member": "TiI4", "note": "With shared crowding, 0 K. Up to 400 °C the film is etched as TiI3 (which is assumed to be as volatile as TiBr3) in only some functionals (375 to 400 °C in RPBE), so that may be their error. At 300 to 325 °C in rev-vdW-DF2 the face grows under a layer of TiI3*, whose volatility is assumed and whose size is rough, so that growth may be false. Near or below the simulated amounts of Si*, DFT's layers rebuild the face or react, so their saturation is unsure, and a real face may go on reacting."}]}]}